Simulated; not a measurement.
{"material": "Pm-3m Ca₃PN(110) on R-3m Ba₃V₂O₈(01-12)", "family": "junctions of semiconductors and insulators", "design": {"substrate": "Ba3V2O8", "film": "Ca3PN", "fit": 1}, "method": "One abrupt interface between two stoichiometric slabs in vacuum, at 0 K, with the film strained to the substrate. Indices are on the axes of each space group's standard setting. Each crystal was relaxed beforehand in r²SCAN+rVV10 in VASP. The learned potential PET-MAD ranked its faces and endings, and with D3 chose the arrangement, and but for magnetic metals and some other magnets set the film's thinning and inner displacements and each slab's far face, which DFT holds as they are. r²SCAN+rVV10 in our DFT code (PAW, 480 eV, dipole correction) relaxed up to 6 Å on each side of the interface, and the same atoms of each slab alone, for up to three pairs of endings. The values are those of the pair with the highest work of separation less the cost of its two cuts, which is the potential's less what the bare slabs gain in DFT. Band edges are those of the unstrained bulk crystals in HSE06, plus any spin–orbit shift from r²SCAN in VASP, lined up by the atoms' potentials in each slab's middle, and followed to the interface along any field there.", "check_against_measurements": {"summary": "The valence offsets were compared with published measurements on 103 pairs, whatever face was measured, and the conduction offsets on 40, many of them derived from measured gaps. They were 0.91 and 0.93 eV off (root mean square). Half of the valence offsets were within 0.38 eV, but 19 missed by over 1 eV, and the worst by 3.9 eV. Sorted afterwards, those with a face that is said to be made neutral by a partly filled plane, or with a warning of a field, did no better than predicting no change, and those with a gap of over 6 eV were about 1.2 eV off. The work and the dipole are unchecked. About a fifth of the library was added after this comparison: most of its magnets, ordered alloys and semimetals, every crystal of over 24 atoms, and those with Pr, Nd or a noble gas.", "properties": {"valence offset": {"bar": "missed, with a mean error in a change of 0.92 eV, against a bar of 0.35 and 1.76 for predicting no change", "least_change_taken_as_resolved": "0.95 eV"}, "conduction offset": {"bar": "missed, with a mean error in a change of 0.70 eV, against a bar of 0.35 and 1.42 for predicting no change", "least_change_taken_as_resolved": "0.95 eV"}}}, "known_limit": "Our DFT code often warns that a k-mesh, which is shifted off Γ, lacks the crystal's symmetry. For 107 bulk crystals with that warning, the HSE06 gaps were within 0.1 eV of VASP's. Its effect on the slabs is untested.", "warnings": ["Nothing tests how far the two crystals would react in time, or whether this interface could be grown. Other faces, endings or oxygen contents can give very different values."], "caution": "Some of these results are doubtful; see the notes after them.", "substrate": {"formula": "Ba3V2O8", "space_group": "R-3m", "lattice_lengths_A": [5.751, 5.751, 21.286], "face": "(01-12)", "cells_in_the_ending": 1, "outer_planes_before_relaxing": "BaO, O at 0.5 Å, V at 1.2 Å, BaO₄ at 2.1 Å", "on_the_relaxed_bare_face": "each element's outermost atom lies at a depth of 0.0 Å for O, 0.6 Å for Ba and 1.3 Å for V", "hse06_gap_eV": 5.34, "r2scan_rvv10_gap_without_spin_orbit_coupling_eV": 4.16, "spin_orbit_coupling_included": true, "bare_ionisation_energy_eV": 6.83, "bare_electron_affinity_eV": 1.49}, "film": {"formula": "Ca3PN", "space_group": "Pm-3m", "lattice_lengths_A": [4.697, 4.697, 4.697], "face": "(110)", "cells_in_the_ending": 1, "outer_planes_before_relaxing": "Ca, CaPN at 1.7 Å (the cut goes through a plane of Ca₂, and leaves it partly filled, with Ca)", "on_the_relaxed_bare_face": "each element's outermost atom lies at a depth of 0.0 Å for Ca, 1.0 Å for N and 1.3 Å for P", "note": "The lattice lengths are the unstrained crystal's, and the bare levels the strained film's.", "hse06_gap_eV": 1.62, "r2scan_rvv10_gap_without_spin_orbit_coupling_eV": 1.11, "spin_orbit_coupling_included": false, "bare_ionisation_energy_eV": 1.99, "bare_electron_affinity_eV": 0.37}, "fit": "3 cells of Ca₃PN(110) on 2 of Ba₃V₂O₈(01-12), with [1-11] along [01-1-1], in 90.1 Å² and 209 atoms; the film is strained by +0.0% and −3.7% in the plane and +1.2% along its normal", "values": {"valence_offset_eV": 4.63, "conduction_offset_eV": 0.91, "work_of_separation_J_per_m2": 1.14, "shortest_distance_across_A": 2.28, "interface_dipole_eV": -0.21, "alignment": "staggered (type II), with the lower conduction edge in Ba₃V₂O₈ and the higher valence edge in Ca₃PN"}, "standard_errors": {"valence_offset_eV": 0.2, "conduction_offset_eV": 0.2, "interface_dipole_eV": 0.2}, "definitions": {"valence_offset_eV": "The film's valence edge less the substrate's.", "conduction_offset_eV": "The film's conduction edge less the substrate's.", "work_of_separation_J_per_m2": "The energy to part the interface into two relaxed slabs, with the film still strained.", "shortest_distance_across_A": "The shortest distance between an atom of the substrate and one of the film.", "interface_dipole_eV": "How far joining raises the film's levels against the substrate's, from where a common vacuum level puts them.", "standard_errors": "Rough allowances for tied endings, a field in a slab, charge in r²SCAN's bands or a semimetal's gap on the k-mesh. They aren't statistical, and leave out the method's own error."}, "search": ["the learned potential PET-MAD, with D3's dispersion, relaxed 32 placings, and has a work of separation of 1.35 J/m² for this one", "Ba₃V₂O₈ ends, before relaxing and in one cell of its face, in BaO, O at 0.5 Å, V at 1.2 Å, BaO₄ at 2.1 Å", "Ca₃PN ends, before relaxing and in one cell of its face, in Ca, CaPN at 1.7 Å (the cut goes through a plane of Ca₂, and leaves it partly filled, with Ca)"], "other_endings": [], "bonding": "shortest distance across 2.28 Å (Ca–O, the film's atom first); contacts within 1.17 times their covalent radii and 0.7 Å of both atoms' shortest: Ca–O 8.9 per nm² at 2.28–2.79 Å, N–Ba 2.2 per nm² at 2.55–2.60 Å, Ca–V 1.1 per nm² at 2.98 Å", "structure": {"cell_A": [[0.0, 7.834, 0.0], [-11.502, 0.0, 0.0], [0.0, 0.0, 56.0]], "symbols": "O Ba O V O O Ba O O V O Ba O O Ba O V O O Ba O O V O Ba O O Ba O V O O Ba O O V O Ba O O Ba O V O O Ba O O V O Ba O O Ba O V O O Ba O O V O Ba O O Ba O V O O Ba O O V O Ba O O Ba O V O O Ba O O V O Ba O O Ba O V O O Ba O O V O Ba O Ca Ca P N Ca Ca Ca P N Ca Ca Ca P N Ca Ca Ca P N Ca Ca Ca P N Ca Ca Ca P N Ca Ca Ca P N Ca Ca Ca P N Ca Ca Ca P N Ca Ca Ca P N Ca Ca Ca P N Ca Ca Ca P N Ca Ca Ca P N Ca Ca Ca P N Ca Ca Ca P N Ca Ca Ca P N Ca Ca Ca P N Ca Ca Ca P N Ca Ca Ca P N Ca Ca Ca P N Ca Ca Ca P N Ca", "substrate_atoms": 104, "positions_from_the_learned_potential_A": [[-5.76, 6.18, 7.32], [-2.88, 5.49, 7.89], [-5.78, 1.03, 8.13], [-5.76, 7.28, 8.61], [-4.29, 3.85, 9.42], [-1.46, 3.85, 9.42], [-2.87, 1.53, 9.65], [-1.45, 7.01, 9.58], [-4.3, 7.02, 9.56], [-5.75, 3.64, 10.3], [-11.5, 2.11, 11.06], [-2.87, 5.39, 11.41], [-5.75, 4.82, 11.54], [-2.88, 0.28, 11.98], [-5.75, 7.56, 12.13], [-2.87, 3.01, 12.47], [-2.88, 1.48, 13.2], [-1.48, 5.93, 13.89], [-4.27, 5.93, 13.89], [-5.75, 3.61, 14.04], [-4.27, 1.3, 14.18], [-1.48, 1.3, 14.18], [-2.88, 5.74, 14.87], [-2.88, 4.2, 15.59], [-0.0, 7.49, 15.88], [-2.88, 6.95, 16.09], [-5.75, 2.38, 16.49], [-2.88, 1.84, 16.7], [-5.75, 5.14, 16.99], [-5.75, 3.59, 17.71], [-4.35, 0.2, 18.4], [-1.4, 0.2, 18.4], [-2.88, 5.72, 18.55], [-1.4, 3.41, 18.69], [-4.35, 3.41, 18.69], [-5.75, 0.02, 19.38], [-11.44, 6.36, 20.22], [-2.84, 1.77, 20.32], [-5.81, 1.26, 20.58], [-2.88, 4.49, 21.08], [-5.69, 3.94, 21.12], [-2.88, 7.22, 21.57], [-2.9, 5.68, 22.31], [-1.51, 2.23, 22.98], [-4.33, 2.25, 22.85], [-5.68, 7.75, 22.82], [-4.36, 5.49, 23.22], [-1.48, 5.48, 23.24], [-2.97, 1.95, 23.84], [-3.04, 0.34, 24.39], [-0.41, 3.81, 25.2], [-3.03, 3.12, 25.09], [-0.01, 6.18, 7.32], [-8.63, 5.49, 7.89], [-0.03, 1.03, 8.13], [-0.01, 7.28, 8.61], [-10.04, 3.85, 9.42], [-7.21, 3.85, 9.42], [-8.62, 1.53, 9.65], [-7.2, 7.01, 9.58], [-10.05, 7.02, 9.56], [-11.5, 3.64, 10.3], [-5.75, 2.11, 11.06], [-8.62, 5.39, 11.41], [-0.0, 4.82, 11.54], [-8.63, 0.28, 11.98], [-11.5, 7.56, 12.13], [-8.62, 3.01, 12.47], [-8.63, 1.48, 13.2], [-7.23, 5.93, 13.89], [-10.03, 5.93, 13.89], [0.0, 3.61, 14.04], [-10.03, 1.3, 14.18], [-7.23, 1.3, 14.18], [-8.63, 5.74, 14.87], [-8.63, 4.2, 15.59], [-5.75, 7.49, 15.88], [-8.63, 6.95, 16.09], [0.0, 2.38, 16.49], [-8.63, 1.84, 16.7], [-11.5, 5.14, 16.99], [0.0, 3.59, 17.71], [-10.1, 0.2, 18.4], [-7.15, 0.2, 18.4], [-8.63, 5.72, 18.55], [-7.15, 3.41, 18.69], [-10.1, 3.41, 18.69], [0.0, 0.02, 19.38], [-5.74, 6.35, 20.2], [-8.63, 1.73, 20.26], [-0.05, 1.26, 20.55], [-8.41, 4.56, 21.36], [-11.49, 3.97, 21.27], [-8.39, 7.3, 21.77], [-8.55, 5.8, 22.54], [-7.29, 1.82, 24.02], [-9.83, 2.17, 22.51], [-0.12, 7.78, 22.85], [-10.04, 5.72, 23.39], [-7.35, 5.72, 23.81], [-9.02, 2.09, 24.0], [-9.79, 0.81, 24.87], [-5.56, 3.94, 25.03], [-9.31, 3.52, 24.83], [-11.02, 3.91, 48.68], [-10.5, 0.64, 47.77], [-0.82, 6.03, 47.3], [-0.66, 2.29, 47.64], [-1.84, 0.74, 46.08], [-11.44, 3.25, 45.65], [-0.72, 6.13, 44.22], [-10.33, 0.82, 44.11], [-2.67, 7.38, 44.22], [-11.28, 3.47, 42.54], [-1.7, 0.86, 42.54], [-10.33, 0.86, 40.86], [-0.74, 6.08, 40.86], [-0.74, 2.17, 40.86], [-1.7, 0.86, 39.18], [-11.28, 3.47, 39.18], [-0.74, 6.08, 37.5], [-10.33, 0.86, 37.5], [-2.66, 7.39, 37.5], [-11.28, 3.47, 35.82], [-1.7, 0.86, 35.82], [-10.33, 0.86, 34.14], [-0.74, 6.08, 34.14], [-0.74, 2.17, 34.14], [-1.7, 0.86, 32.46], [-11.28, 3.47, 32.46], [-0.69, 6.1, 30.85], [-10.35, 0.84, 30.94], [-2.65, 7.36, 30.8], [-11.21, 3.43, 28.97], [-1.66, 0.83, 29.07], [-10.65, 0.66, 26.97], [-0.74, 6.07, 27.68], [-0.76, 2.2, 27.39], [-8.91, 5.72, 25.64], [-3.35, 6.52, 48.68], [-2.83, 3.25, 47.77], [-4.65, 0.81, 47.3], [-4.49, 4.91, 47.64], [-5.67, 3.35, 46.08], [-3.77, 5.86, 45.65], [-4.55, 0.9, 44.22], [-2.66, 3.43, 44.11], [-6.5, 2.16, 44.22], [-3.62, 6.08, 42.54], [-5.53, 3.47, 42.54], [-2.66, 3.47, 40.86], [-4.57, 0.86, 40.86], [-4.57, 4.78, 40.86], [-5.53, 3.47, 39.18], [-3.62, 6.08, 39.18], [-4.57, 0.86, 37.5], [-2.66, 3.47, 37.5], [-6.49, 2.17, 37.5], [-3.62, 6.08, 35.82], [-5.53, 3.47, 35.82], [-2.66, 3.47, 34.14], [-4.57, 0.86, 34.14], [-4.57, 4.78, 34.14], [-5.53, 3.47, 32.46], [-3.62, 6.08, 32.46], [-4.62, 0.8, 30.71], [-2.68, 3.44, 30.91], [-6.52, 2.17, 30.82], [-3.38, 5.8, 29.22], [-5.61, 3.38, 28.99], [-2.88, 3.12, 27.34], [-4.78, 0.86, 27.73], [-4.51, 4.96, 27.31], [-3.23, 6.75, 26.17], [-7.18, 1.29, 48.68], [-6.66, 5.86, 47.77], [-8.48, 3.42, 47.3], [-8.33, 7.52, 47.64], [-9.5, 5.96, 46.08], [-7.6, 0.64, 45.65], [-8.39, 3.52, 44.22], [-6.5, 6.04, 44.11], [-10.34, 4.77, 44.22], [-7.45, 0.86, 42.54], [-9.37, 6.08, 42.54], [-6.49, 6.08, 40.86], [-8.41, 3.47, 40.86], [-8.41, 7.39, 40.86], [-9.37, 6.08, 39.18], [-7.45, 0.86, 39.18], [-8.41, 3.47, 37.5], [-6.49, 6.08, 37.5], [-10.33, 4.78, 37.5], [-7.45, 0.86, 35.82], [-9.37, 6.08, 35.82], [-6.49, 6.08, 34.14], [-8.41, 3.47, 34.14], [-8.41, 7.39, 34.14], [-9.37, 6.08, 32.46], [-7.45, 0.86, 32.46], [-8.33, 3.63, 30.84], [-6.49, 6.1, 30.97], [-10.33, 4.78, 30.8], [-7.83, 0.94, 29.31], [-9.53, 6.07, 29.0], [-6.37, 6.22, 27.96], [-8.24, 3.6, 27.83], [-8.38, 7.35, 27.36], [-7.34, 1.2, 26.31]], "relaxed_positions_A": [[-5.76, 6.18, 7.32], [-2.88, 5.49, 7.89], [-5.78, 1.03, 8.13], [-5.76, 7.28, 8.61], [-4.29, 3.85, 9.42], [-1.46, 3.85, 9.42], [-2.87, 1.53, 9.65], [-1.45, 7.01, 9.58], [-4.3, 7.02, 9.56], [-5.75, 3.64, 10.3], [-11.5, 2.11, 11.06], [-2.87, 5.39, 11.41], [-5.75, 4.82, 11.54], [-2.88, 0.28, 11.98], [-5.75, 7.56, 12.13], [-2.87, 3.01, 12.47], [-2.88, 1.48, 13.2], [-1.48, 5.93, 13.89], [-4.27, 5.93, 13.89], [-5.75, 3.61, 14.04], [-4.27, 1.3, 14.18], [-1.48, 1.3, 14.18], [-2.88, 5.74, 14.87], [-2.88, 4.2, 15.59], [0.0, 7.49, 15.88], [-2.88, 6.95, 16.09], [-5.75, 2.38, 16.49], [-2.88, 1.84, 16.7], [-5.75, 5.14, 16.99], [-5.75, 3.59, 17.71], [-4.35, 0.2, 18.4], [-1.4, 0.2, 18.4], [-2.88, 5.72, 18.55], [-1.4, 3.41, 18.69], [-4.35, 3.41, 18.69], [-5.75, 0.02, 19.38], [-11.45, 6.33, 20.13], [-2.83, 1.78, 20.37], [-5.8, 1.25, 20.58], [-2.9, 4.48, 21.03], [-5.71, 3.95, 21.22], [-2.89, 7.2, 21.49], [-2.9, 5.68, 22.26], [-1.52, 2.29, 22.92], [-4.32, 2.26, 22.84], [-5.66, 7.77, 22.87], [-4.36, 5.48, 23.17], [-1.48, 5.48, 23.18], [-2.95, 1.99, 23.83], [-2.95, 0.36, 24.32], [-0.36, 3.75, 25.37], [-3.0, 3.12, 25.1], [-0.01, 6.18, 7.32], [-8.63, 5.49, 7.89], [-0.03, 1.03, 8.13], [-0.01, 7.28, 8.61], [-10.04, 3.85, 9.42], [-7.21, 3.85, 9.42], [-8.62, 1.53, 9.65], [-7.2, 7.01, 9.58], [-10.05, 7.02, 9.56], [-11.5, 3.64, 10.3], [-5.75, 2.11, 11.06], [-8.62, 5.39, 11.41], [0.0, 4.82, 11.54], [-8.63, 0.28, 11.98], [-11.5, 7.56, 12.13], [-8.62, 3.01, 12.47], [-8.63, 1.48, 13.2], [-7.23, 5.93, 13.89], [-10.03, 5.93, 13.89], [0.0, 3.61, 14.04], [-10.03, 1.3, 14.18], [-7.23, 1.3, 14.18], [-8.63, 5.74, 14.87], [-8.63, 4.2, 15.59], [-5.75, 7.49, 15.88], [-8.63, 6.95, 16.09], [0.0, 2.38, 16.49], [-8.63, 1.84, 16.7], [-11.5, 5.14, 16.99], [0.0, 3.59, 17.71], [-10.1, 0.2, 18.4], [-7.15, 0.2, 18.4], [-8.63, 5.72, 18.55], [-7.15, 3.41, 18.69], [-10.1, 3.41, 18.69], [0.0, 0.02, 19.38], [-5.72, 6.32, 20.12], [-8.63, 1.73, 20.29], [-0.07, 1.24, 20.56], [-8.43, 4.52, 21.3], [-11.45, 4.01, 21.41], [-8.28, 7.27, 21.6], [-8.53, 5.82, 22.45], [-7.32, 1.83, 23.94], [-9.86, 2.11, 22.46], [-0.19, 7.83, 22.98], [-10.04, 5.83, 23.23], [-7.33, 5.73, 23.7], [-9.04, 2.15, 23.95], [-9.82, 0.95, 24.91], [-5.54, 3.95, 25.09], [-9.3, 3.64, 24.66], [-11.04, 3.91, 48.68], [-10.51, 0.64, 47.78], [-0.83, 6.04, 47.3], [-0.68, 2.3, 47.65], [-1.85, 0.74, 46.08], [-11.46, 3.26, 45.65], [-0.74, 6.13, 44.22], [-10.35, 0.83, 44.11], [-2.69, 7.39, 44.23], [-11.3, 3.48, 42.54], [-1.72, 0.87, 42.54], [-10.34, 0.87, 40.86], [-0.76, 6.09, 40.86], [-0.76, 2.18, 40.86], [-1.72, 0.87, 39.18], [-11.3, 3.48, 39.18], [-0.76, 6.09, 37.5], [-10.34, 0.87, 37.5], [-2.67, 7.4, 37.5], [-11.3, 3.48, 35.82], [-1.72, 0.87, 35.82], [-10.34, 0.87, 34.14], [-0.76, 6.09, 34.14], [-0.76, 2.18, 34.14], [-1.72, 0.87, 32.46], [-11.3, 3.48, 32.46], [-0.71, 6.11, 30.87], [-10.37, 0.85, 30.85], [-2.67, 7.37, 30.77], [-11.24, 3.43, 29.03], [-1.66, 0.83, 29.08], [-10.62, 0.69, 27.06], [-0.73, 6.09, 27.62], [-0.78, 2.23, 27.37], [-8.95, 5.76, 25.64], [-3.37, 6.52, 48.68], [-2.85, 3.26, 47.78], [-4.67, 0.82, 47.3], [-4.51, 4.91, 47.65], [-5.69, 3.35, 46.08], [-3.79, 5.87, 45.65], [-4.57, 0.91, 44.22], [-2.68, 3.44, 44.11], [-6.52, 2.16, 44.23], [-3.63, 6.09, 42.54], [-5.55, 3.48, 42.54], [-2.67, 3.48, 40.86], [-4.59, 0.87, 40.86], [-4.59, 4.79, 40.86], [-5.55, 3.48, 39.18], [-3.63, 6.09, 39.18], [-4.59, 0.87, 37.5], [-2.67, 3.48, 37.5], [-6.51, 2.18, 37.5], [-3.63, 6.09, 35.82], [-5.55, 3.48, 35.82], [-2.67, 3.48, 34.14], [-4.59, 0.87, 34.14], [-4.59, 4.79, 34.14], [-5.55, 3.48, 32.46], [-3.63, 6.09, 32.46], [-4.63, 0.81, 30.69], [-2.7, 3.43, 30.8], [-6.54, 2.18, 30.78], [-3.41, 5.82, 29.23], [-5.67, 3.41, 29.01], [-2.91, 3.16, 27.38], [-4.83, 0.91, 27.64], [-4.51, 5.01, 27.23], [-3.21, 6.8, 26.17], [-7.2, 1.3, 48.68], [-6.68, 5.87, 47.78], [-8.5, 3.43, 47.3], [-8.34, 7.52, 47.65], [-9.52, 5.97, 46.08], [-7.62, 0.65, 45.65], [-8.4, 3.52, 44.22], [-6.51, 6.05, 44.11], [-10.35, 4.78, 44.23], [-7.47, 0.87, 42.54], [-9.38, 6.09, 42.54], [-6.51, 6.09, 40.86], [-8.43, 3.48, 40.86], [-8.43, 7.4, 40.86], [-9.38, 6.09, 39.18], [-7.47, 0.87, 39.18], [-8.43, 3.48, 37.5], [-6.51, 6.09, 37.5], [-10.34, 4.79, 37.5], [-7.47, 0.87, 35.82], [-9.38, 6.09, 35.82], [-6.51, 6.09, 34.14], [-8.43, 3.48, 34.14], [-8.43, 7.4, 34.14], [-9.38, 6.09, 32.46], [-7.47, 0.87, 32.46], [-8.37, 3.61, 30.84], [-6.5, 6.1, 30.88], [-10.34, 4.79, 30.78], [-7.79, 0.92, 29.3], [-9.52, 6.07, 29.01], [-6.38, 6.25, 27.9], [-8.31, 3.59, 27.75], [-8.39, 7.34, 27.31], [-7.39, 1.22, 26.26]], "largest_force_eV_per_A": 0.024}, "notes_on_the_results": {"warnings": ["Alone, the slab of Ca₃PN has states deep in its gap, as a face that isn't fully reconstructed does. Its bare levels, the dipole and the work may therefore be far from a real surface's, and so may the line-up where the crystals hardly bond.", "In r²SCAN's narrower gaps the two crystals' bands overlap, so charge that passes between them may make the offsets too small.", "The joined cell has rearranged, moving an atom of O in Ba₃V₂O₈ by 1.3 Å and an atom of Ca in Ca₃PN by 3.3 Å, and another search could end elsewhere."]}, "run_times": ["structure search with the learned potential PET-MAD and D3 (209 atoms): 577 s on 16 vCPUs (AMD EPYC).", "r²SCAN+rVV10 potentials and edges of a bulk crystal in our DFT code, 2 runs (5 to 13 atoms): 4 to 6 s each on 16 vCPUs (AMD EPYC).", "HSE06 band edges of a bulk crystal in our DFT code, 2 runs (5 to 13 atoms): 7 to 21 s each on 16 vCPUs (AMD EPYC).", "r²SCAN+rVV10 relaxation of a slab in our DFT code, 2 runs (104 to 209 atoms): 102 to 1,002 s each on 16 vCPUs (AMD EPYC, Intel Xeon).", "r²SCAN+rVV10 single point of a slab in our DFT code, 2 runs (104 to 209 atoms): 83 to 398 s each on 16 vCPUs (AMD EPYC).", "r²SCAN+rVV10 relaxation of a slab in our DFT code (105 atoms): 173 s on 16 vCPUs (AMD EPYC).", "r²SCAN+rVV10 single point of a slab in our DFT code (105 atoms): 233 s on 16 vCPUs (AMD EPYC)."]}